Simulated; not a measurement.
{"reaction": "W(NH2)3Cl3 + NH3 → W(NH2)4Cl2 + HCl", "what": "Protolysis in the gas: the NH2 of NH3 takes the place of Cl on W, and that leaves with its H.", "about": "One reaction of two uncharged molecules in the gas. The first is a precursor for atomic layer or chemical vapour deposition, a fragment of one or the product of its earlier exchanges, and the other a co-reactant, etchant, by-product or radical that it may meet. Such reactions run where doses overlap, and are only analogues of those on a surface. The reaction was listed by rule, so the same pair may react faster in another way, and its molecules may never have been made. Each is taken as a monomer, though some, such as BH3 and many of Al's, dimerise. Formulas show which atoms are joined, and no multiple bonds.", "method": {"program": "PySCF 2.15.1, in Gaussian basis sets with density fitting. Elements beyond Kr have scalar-relativistic core potentials, and lighter ones no relativity.", "search": "The learned potential OrbMol-v2 searched each molecule's shapes, conformers and spins. It sought the path from random guesses with the bonds half made, and by drawing the free molecules together, and followed each saddle down on both sides. Isomers of one complex are taken to interconvert freely.", "structures": "The lowest few forms of each molecule and the lowest path's saddles were relaxed in ωB97X-D3(BJ), in def2-TZVP with def2-SVP on C and H. So were that path's intermediates, and the reactants' complex and the deepest one where the potential binds them by over 34 kJ/mol, in one whole spin. That functional also gave the harmonic vibrations (by finite differences), the dipoles, the Mayer bond orders and the Hirshfeld charges, whose free atoms are spherical, spin-restricted Hartree–Fock ones. A structure that is marked as repeated is ωB97X-V's instead, as are its vibrations.", "energies": "Single points on those structures in def2-TZVPD, with no counterpoise correction. ωB97M-V is the main method, and each molecule has the spin that is lowest in it. Open shells are unrestricted, and so is a singlet saddle, pair's complex or molecule with a partly filled d shell, where ωB97X-D3(BJ) finds that lower. Those states were tested for stability only in that functional, from which the others start. The d⁰ molecules of Cr, Ru and Os were tested too, unless a doubt says otherwise, but are taken as open shells only where all four functionals prefer that by 8 kJ/mol or more, since exact exchange favours it. Other singlet molecules are restricted and untested. r²SCAN has no exact exchange, and usually puts barriers too low. Spin–orbit coupling is left out, but for the levels of free O, OH and halogen atoms, which are from separate first-order PBE0 runs in our DFT code.", "CCSD(T)": "On restricted Hartree–Fock orbitals with a frozen core, in def2-TZVPP, plus MP2's change on going to def2-QZVPP. It isn't extrapolated to a complete basis. Transition metals' outer s and p shells, and the d shells of Ga to Br and In to I, are correlated in these valence bases with no counterpoise correction, which overbinds their saddles and complexes (by up to 26 kJ/mol, or 39%, in a few tests in MP2).", "thermal_terms": "Ideal gases at 1 bar, of rigid rotors with unscaled harmonic vibrations, each in one conformer. The entropy of modes under about 100 cm⁻¹ is damped by Grimme's formula. All the methods share these terms.", "rates": "Transition-state theory from the free reactants over each saddle, with Eckart's tunnelling. That is in series with their meeting, as hard spheres 5 Å across, and with the products' parting, by detailed balance with such a meeting (or for a single product, with its falling apart at kT/h). They're forward rates, in the limit of high pressure, with any complex in a steady state. An error of 10 kJ/mol changes one eightfold at 300 °C. The shared entropies' error can be tenfold too, and isn't in the spread."}, "known_errors": ["Against measurements on small molecules, ωB97M-V missed three of our five marks. Its reaction enthalpies are off by 7 kJ/mol on average (8%) in 27 cases with no transition metal, which passed, and by 20 (24%) in 14 with one, which missed. Its 16 rates of abstraction are off threefold on average, which passed. Its 12 other rates are off twentyfold, and their changes between like cases by 106%, which missed. The worst are its only two of transition metals: Ti(NMe2)4 with NH3 is ten million times too slow, for no known reason, and Fe(CO)4 with H2, which changes spin, 20,000 times too fast. Its 20 activation energies are off by 7 kJ/mol (42%), which missed. In that order CCSD(T), which lacks that Ti case, is off by 6%, 16%, elevenfold, eightfold and 21%. Four more cases have no calculated rate. Nearly all the rates are of silanes and germanes, and none is of Mo, W, Ru, Rh or Ir, nor of an exchange between centres, a silylation, an addition to an oxo or a transfer of O.", "In 47 random cases with a rate, most of them small, a separate search from other random starts gave one over ten times higher in 1 (2%), by 300,000 times, and over ten times lower in 2.", "DFT refines only the potential's lowest saddle for a stage, unless that fails. "], "molecules": {"W(NH2)3Cl3": {"spin": "singlet", "reacting_bonds": ["W–Cl 2.35 Å, order 0.97"], "charges_e": ["W +0.64"], "dipole_D": 7.9, "symmetry_number": 3}, "NH3": {"spin": "singlet", "reacting_bonds": ["H–N 1.01 Å, order 1.00"], "dipole_D": 1.7, "symmetry_number": 3}, "W(NH2)4Cl2": {"spin": "singlet", "reacting_bonds": ["W–N 1.95 Å, order 1.36"], "charges_e": ["W +0.67"], "dipole_D": 6.18, "symmetry_number": 1}, "HCl": {"spin": "singlet", "reacting_bonds": ["H–Cl 1.28 Å, order 0.99"], "dipole_D": 1.26, "symmetry_number": 1}}, "reaction_enthalpy_at_298_K_kJ_mol": {"ωB97M-V": 48.2, "PW6B95-D3(BJ)": 56.1, "PBE0-D3(BJ)": 55.1, "r²SCAN-D4": 55.7, "CCSD(T)": 50.4, "range": "7.9 kJ/mol, 15% of their mean size", "signs": "agree"}, "of_which_zero_point_kJ_mol": -8.5, "reaction_entropy_at_298_K_J_mol_K": 4.0, "ωB97M-V_reaction_free_energy_at_1_bar_kJ_mol": {"100 °C": 46.6, "200 °C": 45.8, "300 °C": 44.8, "400 °C": 43.6}, "paths": [{"whole_spin": "singlet", "tries": 272, "path": "The lowest found. A lower one may exist.", "stages": [{"repeated": "So it was repeated in ωB97X-V, which gave any structure and vibrations here. ", "saddle_between": "the reactants' complex and an intermediate that of the reacting bonds has only the old H–N and the new W–N, by descents on the potential, whose saddle is like this one", "imaginary_mode_cm-1": "142i", "enthalpy_over_the_free_reactants_at_298_K_kJ_mol": {"ωB97M-V": 12.1, "PW6B95-D3(BJ)": 17.7, "PBE0-D3(BJ)": 13.4, "r²SCAN-D4": 16.1, "CCSD(T)": 20.2, "range": "8.1 kJ/mol, 51% of their mean size", "signs": "agree"}, "of_which_zero_point_kJ_mol": 9.1, "entropy_at_298_K_J_mol_K": -150.5, "parting": ["W–Cl 3.20 Å, order 0.39", "H–N 1.03 Å, order 0.88"], "forming": ["W–N 2.25 Å, order 0.59", "H–Cl 2.11 Å, order 0.13"], "charge_on_the_first_reactants_atoms_e": -0.22, "structure_Å": "W 0.00 0.00 0.00; Cl 1.61 -1.71 0.28; Cl -0.57 -0.83 -3.04; Cl 1.60 1.57 1.04; N -0.71 0.37 1.74; H -0.30 1.03 2.38; H -1.51 -0.14 2.10; N -1.10 1.21 -0.97; H -1.16 1.13 -1.99; H -1.72 1.89 -0.55; N -1.24 -1.46 -0.04; H -1.97 -1.47 -0.74; H -1.05 -2.38 0.35; N 1.54 0.56 -1.55; H 1.23 0.07 -2.41; H 1.56 1.56 -1.71; H 2.46 0.26 -1.25"}, {"saddle_between": "an intermediate that of the reacting bonds has only the old H–N and the new W–N and the products' complex, by descents in DFT", "imaginary_mode_cm-1": "226i", "enthalpy_over_the_free_reactants_at_298_K_kJ_mol": {"ωB97M-V": 25.1, "PW6B95-D3(BJ)": 32.0, "PBE0-D3(BJ)": 29.1, "r²SCAN-D4": 30.5, "CCSD(T)": 27.5, "range": "6.9 kJ/mol, 24% of their mean size", "signs": "agree"}, "of_which_zero_point_kJ_mol": -4.0, "entropy_at_298_K_J_mol_K": -132.2, "parting": ["W–Cl 4.16 Å, order 0.03", "H–N 2.62 Å, order 0.00"], "forming": ["W–N 1.98 Å, order 1.22", "H–Cl 1.29 Å, order 0.93"], "charge_on_the_first_reactants_atoms_e": -0.04, "structure_Å": "W 0.00 0.00 0.00; Cl -0.90 -0.98 -3.94; Cl 1.28 1.50 1.34; Cl 1.47 -1.75 0.57; N -1.11 -1.53 -0.56; H -0.91 -2.48 -0.28; H -2.03 -1.43 -0.96; N -1.09 1.17 -1.09; H -1.93 1.61 -0.75; H -0.97 1.29 -2.09; N -1.20 0.28 1.51; H -2.08 -0.21 1.62; H -1.08 1.00 2.21; N 1.26 0.34 -1.48; H 2.14 -0.16 -1.51; H 1.35 1.22 -1.97; H -0.44 -1.19 -2.75"}], "lowest_complexes_found": [{"what": "the reactants' complex", "enthalpy_over_the_free_reactants_at_298_K_kJ_mol": {"ωB97M-V": -36.0, "PW6B95-D3(BJ)": -29.7, "PBE0-D3(BJ)": -28.8, "r²SCAN-D4": -26.5, "range": "9.5 kJ/mol, 31% of their mean size", "signs": "agree"}, "entropy_at_298_K_J_mol_K": -147.4, "parting": ["W–Cl 2.47 Å, order 0.79", "H–N 1.01 Å, order 0.94"], "forming": ["W–N 2.29 Å, order 0.53", "H–Cl 2.39 Å, order 0.03"], "charge_on_the_first_reactants_atoms_e": -0.23}, {"what": "an intermediate that of the reacting bonds has only the old H–N and the new W–N", "enthalpy_over_the_free_reactants_at_298_K_kJ_mol": {"ωB97M-V": -30.5, "PW6B95-D3(BJ)": -23.5, "PBE0-D3(BJ)": -34.6, "r²SCAN-D4": -32.1, "range": "11.1 kJ/mol, 37% of their mean size", "signs": "agree"}, "entropy_at_298_K_J_mol_K": -143.1, "parting": ["W–Cl 3.89 Å, order 0.09", "H–N 1.04 Å, order 0.87"], "forming": ["W–N 2.25 Å, order 0.57", "H–Cl 2.13 Å, order 0.23"], "charge_on_the_first_reactants_atoms_e": -0.22}]}], "rates": {"°C": [100, 200, 300, 400], "log10_rate_constant_cm3_per_molecule_and_s": {"ωB97M-V": [-17.0, -16.1, -15.6, -15.2], "PW6B95-D3(BJ)": [-18.0, -16.9, -16.2, -15.7], "PBE0-D3(BJ)": [-17.6, -16.6, -15.9, -15.5], "r²SCAN-D4": [-17.8, -16.7, -16.1, -15.6], "CCSD(T)": [-17.5, -16.6, -16.1, -15.7], "range": [1.0, 0.8, 0.6, 0.5]}, "ωB97M-V_log10_chance_per_collision": [-7.7, -6.9, -6.4, -6.1], "ωB97M-V_limited_at_300_°C_by": "a saddle", "ωB97M-V_tunnelling_factor_at_the_highest_saddle": [1.0, 1.0, 1.0, 1.0]}, "run_times": ["search over shapes, conformers and spins, with the learned potential OrbMol-v2, 4 runs (2 to 15 atoms): 10 to 97 s each on 4 vCPUs (AMD EPYC, Intel Xeon).", "ωB97X-D3(BJ) relaxations and vibrations, and single points in four functionals, in PySCF, 2 runs (13 to 15 atoms): 1,302 to 2,603 s each on 8 vCPUs (AMD EPYC).", "ωB97X-D3(BJ) relaxations and vibrations, and single points in four functionals, in PySCF, 2 runs (2 to 4 atoms): 8 to 16 s each on 4 vCPUs (AMD EPYC).", "search for a reaction's path, with the learned potential OrbMol-v2, 2 runs (17 atoms): 382 to 509 s each on 16 vCPUs (AMD EPYC, Intel Xeon).", "ωB97X-D3(BJ) saddle search and vibrations, and single points in four functionals, in PySCF, 2 runs (17 atoms): 947 to 6,034 s each on 16 vCPUs (AMD EPYC, Intel Xeon).", "ωB97X-V saddle search and vibrations, and single points in four functionals, in PySCF (17 atoms): 1,056 s on 32 vCPUs (AMD EPYC).", "ωB97X-D3(BJ) relaxation of a complex, its vibrations, and single points in four functionals, in PySCF, 2 runs (17 atoms): 1,562 to 2,032 s each on 16 vCPUs (AMD EPYC, Intel Xeon).", "CCSD(T) in a triple-zeta basis, and MP2 in that and a quadruple-zeta one, in PySCF, 3 runs (15 to 17 atoms): 2,688 to 7,104 s each on 32 vCPUs (AMD EPYC).", "CCSD(T) in a triple-zeta basis, and MP2 in that and a quadruple-zeta one, in PySCF (13 atoms): 3,569 s on 16 vCPUs (Intel Xeon).", "CCSD(T) in a triple-zeta basis, and MP2 in that and a quadruple-zeta one, in PySCF, 2 runs (2 to 4 atoms): 4 to 8 s each on 4 vCPUs (AMD EPYC)."]}